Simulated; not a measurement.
{"material": "Pmc2₁ AlGaN₂(010) [wurtzite (10-10)] on Cmc2₁ Si₂N₂O(110)", "family": "junctions of semiconductors and insulators", "design": {"substrate": "Si2N2O", "film": "AlGaN2", "fit": 1}, "method": "One abrupt interface between two stoichiometric slabs in vacuum, at 0 K, with the film strained to the substrate. Indices are on the axes of each space group's standard setting. Each crystal was relaxed beforehand in r²SCAN+rVV10 in VASP. The learned potential PET-MAD ranked its faces and endings, and with D3 chose the arrangement, and but for magnetic metals and some other magnets set the film's thinning and inner displacements and each slab's far face, which DFT holds as they are. r²SCAN+rVV10 in our DFT code (PAW, 480 eV, dipole correction) relaxed up to 6 Å on each side of the interface, and the same atoms of each slab alone, for up to three pairs of endings. The values are those of the pair with the highest work of separation less the cost of its two cuts, which is the potential's less what the bare slabs gain in DFT. Band edges are those of the unstrained bulk crystals in HSE06, plus any spin–orbit shift from r²SCAN in VASP, lined up by the atoms' potentials in each slab's middle, and followed to the interface along any field there.", "check_against_measurements": {"summary": "The valence offsets were compared with published measurements on 103 pairs, whatever face was measured, and the conduction offsets on 40, many of them derived from measured gaps. They were 0.91 and 0.93 eV off (root mean square). Half of the valence offsets were within 0.38 eV, but 19 missed by over 1 eV, and the worst by 3.9 eV. Sorted afterwards, those with a face that is said to be made neutral by a partly filled plane, or with a warning of a field, did no better than predicting no change, and those with a gap of over 6 eV were about 1.2 eV off. The work and the dipole are unchecked. About a fifth of the library was added after this comparison: most of its magnets, ordered alloys and semimetals, every crystal of over 24 atoms, and those with Pr, Nd or a noble gas.", "properties": {"valence offset": {"bar": "missed, with a mean error in a change of 0.92 eV, against a bar of 0.35 and 1.76 for predicting no change", "least_change_taken_as_resolved": "0.95 eV"}, "conduction offset": {"bar": "missed, with a mean error in a change of 0.70 eV, against a bar of 0.35 and 1.42 for predicting no change", "least_change_taken_as_resolved": "0.95 eV"}}}, "warnings": ["Under this face, AlGaN₂'s ordered cell has planes with unlike shares of Ga and Al, where a random alloy's are alike. So its bare levels and the values belong to this ordering and ending, and needn't be the alloy's.", "AlGaN₂ is a small ordered cell, which stands for a crystal whose mixed atoms are usually disordered. Its gap and band edges may differ from a random one's by a few tenths of an eV.", "Nothing tests how far the two crystals would react in time, or whether this interface could be grown. Other faces, endings or oxygen contents can give very different values."], "substrate": {"formula": "Si2N2O", "space_group": "Cmc2_1", "lattice_lengths_A": [8.874, 5.489, 4.849], "face": "(110)", "cells_in_the_ending": 1, "outer_planes_before_relaxing": "SiN, O at 0.6 Å, N at 1.2 Å, Si₂ at 1.6 Å", "on_the_relaxed_bare_face": "each element's outermost atom lies at a depth of 0.0 Å for N, 0.4 Å for Si and 0.5 Å for O", "hse06_gap_eV": 6.65, "r2scan_rvv10_gap_without_spin_orbit_coupling_eV": 5.54, "spin_orbit_coupling_included": false, "bare_ionisation_energy_eV": 7.83, "bare_electron_affinity_eV": 1.18}, "film": {"formula": "AlGaN2", "space_group": "Pmc2_1", "lattice_lengths_A": [3.141, 5.435, 5.088], "face": "(010)", "cells_in_the_ending": 1, "outer_planes_before_relaxing": "GaN, AlN at 0.9 Å, AlN at 2.7 Å", "on_the_relaxed_bare_face": "each element's outermost atom lies at a depth of 0.0 Å for N, 0.2 Å for Ga and 0.7 Å for Al", "note": "The lattice lengths are the unstrained crystal's, and the bare levels the strained film's.", "hse06_gap_eV": 4.39, "r2scan_rvv10_gap_without_spin_orbit_coupling_eV": 3.55, "spin_orbit_coupling_included": true, "bare_ionisation_energy_eV": 6.87, "bare_electron_affinity_eV": 2.48}, "fit": "3 cells of AlGaN₂(010) on 2 of Si₂N₂O(110), with [001] along [1-10], in 50.6 Å² and 176 atoms; the film is strained by +2.9% and +2.5% in the plane and −1.6% along its normal", "values": {"valence_offset_eV": 0.44, "conduction_offset_eV": -1.82, "work_of_separation_J_per_m2": 1.63, "shortest_distance_across_A": 1.76, "interface_dipole_eV": -0.52, "alignment": "straddling (type I), with the lower conduction edge in AlGaN₂ and the higher valence edge in AlGaN₂"}, "standard_errors": {}, "definitions": {"valence_offset_eV": "The film's valence edge less the substrate's.", "conduction_offset_eV": "The film's conduction edge less the substrate's.", "work_of_separation_J_per_m2": "The energy to part the interface into two relaxed slabs, with the film still strained.", "shortest_distance_across_A": "The shortest distance between an atom of the substrate and one of the film.", "interface_dipole_eV": "How far joining raises the film's levels against the substrate's, from where a common vacuum level puts them."}, "search": ["the learned potential PET-MAD, with D3's dispersion, relaxed 32 placings, and has a work of separation of 1.65 J/m² for this one", "Si₂N₂O ends, before relaxing and in one cell of its face, in SiN, O at 0.6 Å, N at 1.2 Å, Si₂ at 1.6 Å", "AlGaN₂ ends, before relaxing and in one cell of its face, in GaN, AlN at 0.9 Å, AlN at 2.7 Å", "AlGaN₂'s indices are on its ordered cell's axes, and its (010) is the (10-10) face of its parent wurtzite"], "other_endings": [], "bonding": "shortest distance across 1.76 Å (N–Si, the film's atom first); contacts within 1.17 times their covalent radii and 0.7 Å of both atoms' shortest: N–Si 4.0 per nm² at 1.76–1.83 Å, Al–N 2.0 per nm² at 2.02 Å, Ga–N 2.0 per nm² at 2.13 Å", "structure": {"cell_A": [[0.0, 5.217, 0.0], [-9.698, 0.0, 0.0], [0.0, 0.0, 51.2]], "symbols": "N Si O N Si Si N O Si N N Si O N Si Si N O Si N N Si O N Si Si N O Si N N Si O N Si Si N O Si N N Si O N Si Si N O Si N N Si O N Si Si N O Si N N Si O N Si Si N O Si N N Si O N Si Si N O Si N Ga N Al N N Al N Ga Ga N Al N N Al N Ga Ga N Al N N Al N Ga Ga N Al N N Al N Ga Ga N Al N N Al N Ga Ga N Al N N Al N Ga Ga N Al N N Al N Ga Ga N Al N N Al N Ga Ga N Al N N Al N Ga Ga N Al N N Al N Ga Ga N Al N N Al N Ga Ga N Al N N Al N Ga", "substrate_atoms": 80, "positions_from_the_learned_potential_A": [[-4.12, 2.26, 6.54], [-2.62, 2.62, 6.96], [-2.03, 4.1, 7.07], [-1.67, 1.46, 7.7], [-9.67, 1.68, 7.94], [-2.42, 0.01, 8.22], [-4.1, 0.19, 8.51], [-4.63, 2.77, 9.17], [-0.0, 4.31, 9.62], [-1.68, 4.71, 9.68], [-4.1, 4.51, 11.16], [-2.43, 4.88, 11.23], [-2.17, 1.17, 11.76], [-1.68, 3.77, 12.32], [-0.0, 4.01, 12.63], [-2.43, 2.33, 12.87], [-4.1, 2.56, 13.19], [-4.59, 5.16, 13.75], [-0.0, 1.45, 14.28], [-1.68, 1.84, 14.35], [-4.1, 1.61, 15.82], [-2.43, 1.99, 15.89], [-2.17, 3.5, 16.42], [-1.68, 0.89, 16.99], [-0.0, 1.12, 17.3], [-2.43, 4.66, 17.54], [-4.1, 4.89, 17.86], [-4.59, 2.27, 18.42], [-9.7, 3.78, 18.95], [-1.67, 4.16, 19.0], [-4.08, 3.88, 20.49], [-2.42, 4.28, 20.54], [-2.25, 0.6, 21.03], [-1.63, 3.16, 21.6], [-9.66, 3.27, 21.94], [-2.39, 1.74, 22.19], [-4.0, 2.08, 22.62], [-4.84, 4.67, 22.97], [-0.11, 0.7, 23.59], [-1.69, 1.21, 23.6], [-8.97, 2.26, 6.54], [-7.47, 2.62, 6.96], [-6.88, 4.1, 7.07], [-6.52, 1.46, 7.7], [-4.82, 1.68, 7.94], [-7.27, 0.01, 8.22], [-8.95, 0.19, 8.51], [-9.48, 2.77, 9.17], [-4.85, 4.31, 9.62], [-6.53, 4.71, 9.68], [-8.95, 4.51, 11.16], [-7.28, 4.88, 11.23], [-7.02, 1.17, 11.76], [-6.52, 3.77, 12.32], [-4.85, 4.01, 12.63], [-7.27, 2.33, 12.87], [-8.95, 2.56, 13.19], [-9.44, 5.16, 13.75], [-4.85, 1.45, 14.28], [-6.52, 1.84, 14.35], [-8.95, 1.61, 15.82], [-7.27, 1.99, 15.89], [-7.02, 3.5, 16.42], [-6.52, 0.89, 16.99], [-4.85, 1.12, 17.3], [-7.27, 4.66, 17.54], [-8.95, 4.89, 17.86], [-9.44, 2.27, 18.42], [-4.85, 3.78, 18.95], [-6.51, 4.22, 19.02], [-8.94, 3.88, 20.5], [-7.26, 4.27, 20.58], [-6.99, 0.46, 21.35], [-6.51, 3.08, 21.52], [-4.89, 3.4, 21.94], [-7.19, 1.73, 22.35], [-8.91, 1.85, 22.63], [-9.4, 4.36, 23.14], [-4.78, 0.93, 23.66], [-6.28, 1.8, 23.8], [-6.76, 1.13, 44.49], [-6.76, 2.94, 44.66], [-8.38, 3.55, 43.97], [-8.38, 0.27, 43.9], [-8.38, 2.89, 42.13], [-8.38, 0.98, 42.07], [-6.76, 0.35, 41.29], [-6.77, 3.56, 41.25], [-6.77, 0.97, 39.43], [-6.77, 2.97, 39.38], [-8.38, 3.58, 38.55], [-8.38, 0.28, 38.53], [-8.38, 2.89, 36.79], [-8.38, 0.97, 36.77], [-6.77, 0.36, 35.94], [-6.77, 3.58, 35.89], [-6.77, 0.97, 34.08], [-6.77, 2.97, 34.03], [-8.38, 3.58, 33.2], [-8.38, 0.28, 33.18], [-8.38, 2.89, 31.44], [-8.38, 0.97, 31.42], [-6.77, 0.36, 30.59], [-6.77, 3.58, 30.54], [-6.78, 0.95, 28.78], [-6.76, 2.93, 28.69], [-8.35, 3.56, 27.87], [-8.41, 0.25, 27.94], [-8.37, 2.76, 26.08], [-8.26, 0.84, 26.17], [-6.75, 5.17, 25.63], [-6.69, 3.34, 25.21], [-0.3, 1.13, 44.49], [-0.3, 2.94, 44.66], [-1.92, 3.55, 43.97], [-1.92, 0.27, 43.9], [-1.92, 2.89, 42.13], [-1.92, 0.98, 42.07], [-0.3, 0.35, 41.29], [-0.3, 3.56, 41.25], [-0.3, 0.97, 39.43], [-0.3, 2.97, 39.38], [-1.92, 3.58, 38.55], [-1.92, 0.28, 38.53], [-1.92, 2.89, 36.79], [-1.92, 0.97, 36.77], [-0.3, 0.36, 35.94], [-0.3, 3.58, 35.89], [-0.3, 0.97, 34.08], [-0.3, 2.97, 34.03], [-1.92, 3.58, 33.2], [-1.92, 0.28, 33.18], [-1.92, 2.89, 31.44], [-1.92, 0.97, 31.42], [-0.3, 0.36, 30.59], [-0.3, 3.58, 30.54], [-0.36, 0.97, 28.69], [-0.32, 2.98, 28.64], [-1.92, 3.63, 27.84], [-1.95, 0.33, 27.64], [-1.93, 3.0, 25.95], [-1.97, 1.08, 25.61], [-0.12, 0.35, 25.32], [-0.2, 3.65, 25.4], [-3.53, 1.13, 44.49], [-3.53, 2.94, 44.66], [-5.15, 3.55, 43.97], [-5.15, 0.27, 43.9], [-5.15, 2.89, 42.13], [-5.15, 0.98, 42.07], [-3.53, 0.35, 41.29], [-3.53, 3.56, 41.25], [-3.53, 0.97, 39.43], [-3.53, 2.97, 39.38], [-5.15, 3.58, 38.55], [-5.15, 0.28, 38.53], [-5.15, 2.89, 36.79], [-5.15, 0.97, 36.77], [-3.53, 0.36, 35.94], [-3.53, 3.58, 35.89], [-3.53, 0.97, 34.08], [-3.53, 2.97, 34.03], [-5.15, 3.58, 33.2], [-5.15, 0.28, 33.18], [-5.15, 2.89, 31.44], [-5.15, 0.97, 31.42], [-3.53, 0.36, 30.59], [-3.53, 3.58, 30.54], [-3.48, 0.98, 28.72], [-3.5, 2.98, 28.68], [-5.15, 3.57, 27.93], [-5.12, 0.25, 27.98], [-5.08, 2.8, 26.18], [-5.28, 0.86, 26.26], [-3.83, 0.43, 25.14], [-3.62, 3.73, 25.42]], "relaxed_positions_A": [[-4.12, 2.26, 6.54], [-2.62, 2.62, 6.96], [-2.03, 4.1, 7.07], [-1.67, 1.46, 7.7], [-9.67, 1.68, 7.94], [-2.42, 0.01, 8.22], [-4.1, 0.19, 8.51], [-4.63, 2.77, 9.17], [-0.0, 4.31, 9.62], [-1.68, 4.71, 9.68], [-4.1, 4.51, 11.16], [-2.43, 4.88, 11.23], [-2.17, 1.17, 11.76], [-1.68, 3.77, 12.32], [-0.0, 4.01, 12.63], [-2.43, 2.33, 12.87], [-4.1, 2.56, 13.19], [-4.59, 5.16, 13.75], [-0.0, 1.45, 14.28], [-1.68, 1.84, 14.35], [-4.1, 1.61, 15.82], [-2.43, 1.99, 15.89], [-2.17, 3.5, 16.42], [-1.68, 0.89, 16.99], [-0.0, 1.12, 17.3], [-2.43, 4.66, 17.54], [-4.1, 4.89, 17.86], [-4.59, 2.27, 18.42], [-9.7, 3.78, 18.95], [-1.67, 4.16, 19.01], [-4.09, 3.88, 20.5], [-2.42, 4.29, 20.55], [-2.23, 0.61, 21.03], [-1.63, 3.17, 21.62], [-9.66, 3.27, 21.94], [-2.39, 1.74, 22.19], [-4.01, 2.07, 22.62], [-4.83, 4.64, 23.01], [-0.12, 0.69, 23.6], [-1.69, 1.21, 23.61], [-8.97, 2.26, 6.54], [-7.47, 2.62, 6.96], [-6.88, 4.1, 7.07], [-6.52, 1.46, 7.7], [-4.82, 1.68, 7.94], [-7.27, 0.01, 8.22], [-8.95, 0.19, 8.51], [-9.48, 2.77, 9.17], [-4.85, 4.31, 9.62], [-6.53, 4.71, 9.68], [-8.95, 4.51, 11.16], [-7.28, 4.88, 11.23], [-7.02, 1.17, 11.76], [-6.52, 3.77, 12.32], [-4.85, 4.01, 12.63], [-7.27, 2.33, 12.87], [-8.95, 2.56, 13.19], [-9.44, 5.16, 13.75], [-4.85, 1.45, 14.28], [-6.52, 1.84, 14.35], [-8.95, 1.61, 15.82], [-7.27, 1.99, 15.89], [-7.02, 3.5, 16.42], [-6.52, 0.89, 16.99], [-4.85, 1.12, 17.3], [-7.27, 4.66, 17.54], [-8.95, 4.89, 17.86], [-9.44, 2.27, 18.42], [-4.85, 3.78, 18.95], [-6.52, 4.22, 19.02], [-8.94, 3.89, 20.51], [-7.26, 4.28, 20.58], [-6.98, 0.47, 21.35], [-6.52, 3.09, 21.52], [-4.89, 3.4, 21.95], [-7.18, 1.74, 22.36], [-8.91, 1.84, 22.63], [-9.4, 4.35, 23.17], [-4.78, 0.93, 23.67], [-6.28, 1.8, 23.8], [-6.78, 1.14, 44.51], [-6.78, 2.95, 44.68], [-8.39, 3.56, 43.99], [-8.39, 0.27, 43.92], [-8.39, 2.9, 42.15], [-8.39, 0.98, 42.09], [-6.78, 0.36, 41.31], [-6.78, 3.57, 41.27], [-6.78, 0.98, 39.44], [-6.78, 2.98, 39.4], [-8.39, 3.58, 38.57], [-8.39, 0.29, 38.55], [-8.39, 2.9, 36.81], [-8.39, 0.97, 36.79], [-6.78, 0.37, 35.95], [-6.78, 3.59, 35.91], [-6.78, 0.98, 34.09], [-6.78, 2.98, 34.05], [-8.39, 3.58, 33.22], [-8.39, 0.29, 33.2], [-8.39, 2.9, 31.46], [-8.39, 0.97, 31.43], [-6.78, 0.37, 30.6], [-6.78, 3.59, 30.56], [-6.79, 0.95, 28.79], [-6.78, 2.94, 28.71], [-8.36, 3.57, 27.88], [-8.42, 0.26, 27.97], [-8.38, 2.75, 26.1], [-8.27, 0.83, 26.19], [-6.76, 5.16, 25.67], [-6.7, 3.34, 25.22], [-0.31, 1.14, 44.51], [-0.31, 2.95, 44.68], [-1.93, 3.56, 43.99], [-1.93, 0.27, 43.92], [-1.93, 2.9, 42.15], [-1.93, 0.98, 42.09], [-0.31, 0.36, 41.31], [-0.31, 3.57, 41.27], [-0.31, 0.98, 39.44], [-0.31, 2.98, 39.4], [-1.93, 3.58, 38.57], [-1.93, 0.29, 38.55], [-1.93, 2.9, 36.81], [-1.93, 0.97, 36.79], [-0.31, 0.37, 35.95], [-0.31, 3.59, 35.91], [-0.31, 0.98, 34.09], [-0.31, 2.98, 34.05], [-1.93, 3.58, 33.22], [-1.93, 0.29, 33.2], [-1.93, 2.9, 31.46], [-1.93, 0.97, 31.43], [-0.31, 0.37, 30.6], [-0.31, 3.59, 30.56], [-0.37, 0.98, 28.7], [-0.33, 2.98, 28.67], [-1.93, 3.63, 27.84], [-1.96, 0.33, 27.67], [-1.94, 3.0, 25.96], [-1.98, 1.08, 25.6], [-0.13, 0.35, 25.33], [-0.2, 3.64, 25.37], [-3.54, 1.14, 44.51], [-3.54, 2.95, 44.68], [-5.16, 3.56, 43.99], [-5.16, 0.27, 43.92], [-5.16, 2.9, 42.15], [-5.16, 0.98, 42.09], [-3.54, 0.36, 41.31], [-3.54, 3.57, 41.27], [-3.54, 0.98, 39.44], [-3.54, 2.98, 39.4], [-5.16, 3.58, 38.57], [-5.16, 0.29, 38.55], [-5.16, 2.9, 36.81], [-5.16, 0.97, 36.79], [-3.54, 0.37, 35.95], [-3.54, 3.59, 35.91], [-3.54, 0.98, 34.09], [-3.54, 2.98, 34.05], [-5.16, 3.58, 33.22], [-5.16, 0.29, 33.2], [-5.16, 2.9, 31.46], [-5.16, 0.97, 31.43], [-3.54, 0.37, 30.6], [-3.54, 3.59, 30.56], [-3.48, 0.99, 28.73], [-3.51, 2.98, 28.7], [-5.16, 3.57, 27.94], [-5.13, 0.26, 28.01], [-5.08, 2.79, 26.2], [-5.29, 0.86, 26.27], [-3.83, 0.43, 25.15], [-3.64, 3.73, 25.39]], "largest_force_eV_per_A": 0.046}, "run_times": ["structure search with the learned potential PET-MAD and D3 (176 atoms): 293 s on 16 vCPUs (Intel Xeon).", "r²SCAN+rVV10 potentials and edges of a bulk crystal in our DFT code, 2 runs (8 to 10 atoms): 5 to 12 s each on 16 vCPUs (AMD EPYC).", "HSE06 band edges of a bulk crystal in our DFT code, 2 runs (8 to 10 atoms): 7 s each on 16 vCPUs (AMD EPYC).", "r²SCAN+rVV10 relaxation of a slab in our DFT code, 3 runs (80 to 176 atoms): 40 to 1,224 s each on 16 vCPUs (AMD EPYC, Intel Xeon).", "r²SCAN+rVV10 single point of a slab in our DFT code, 3 runs (80 to 176 atoms): 14 to 84 s each on 16 vCPUs (AMD EPYC)."]}